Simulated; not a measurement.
{"reaction": "MoO2Br2 + Si(OH)(CH3)(OSiH3)2 → MoO2(OSi(CH3)(OSiH3)2)Br + HBr", "site": "Si(OH)(CH3)(OSiH3)2 stands for a silanol beside a methyl. The surface is a low-k SiOCH.", "what": "Exchange. It breaks Mo–Br and H–O, and makes Mo–O and H–Br.", "about": "In area-selective deposition, unwanted growth often starts at a few sites or flaws of the surface that should stay bare. This is one first reaction at such a site, of a precursor, a fragment of one, an inhibitor, a co-reactant or a by-product. The second reactant is a small molecule that stands for one site of a surface, and its other groups only cap the bonds that would go on into the solid. It's free in the gas, so it lacks the solid's stiffness, crowding and neighbouring sites, and a cap that bends round and binds can set a value or a trend. Each molecule is taken as a monomer, though some dimerise, as many of Al's do. The entropies and rates are those of two free molecules, so they don't give a chance of sticking to a surface. The reaction was listed by rule, so the same pair may react faster in another way, and its molecules may never have been made. A complex may be held by a cap, and needn't be the lowest. Formulas show which atoms were joined at the start, and no multiple bonds.", "method": {"program": "PySCF 2.15.1, in Gaussian basis sets with density fitting. Elements beyond Kr have scalar-relativistic core potentials, and lighter ones no relativity.", "search": "The learned potential OrbMol-v2 searched each molecule's shapes, conformers and spins. It sought the path from random guesses with the bonds half made, and by drawing the free molecules together, and followed each saddle down on both sides. Isomers of one complex are taken to interconvert freely.", "structures": "The lowest few forms of each molecule and the lowest path's saddles were relaxed in ωB97X-D3(BJ), in def2-TZVP with def2-SVP on C and H. So were that path's intermediates, and the reactants' complex and the deepest one where the potential binds them by over 34 kJ/mol, in one whole spin. That functional also gave the harmonic vibrations (by finite differences), the dipoles, the Mayer bond orders and the Hirshfeld charges, whose free atoms are spherical, spin-restricted Hartree–Fock ones.", "energies": "Single points on those structures in def2-TZVPD, with no counterpoise correction. ωB97M-V is the main method, and each molecule has the spin that is lowest in it. Open shells are unrestricted, and so is a singlet saddle, pair's complex or molecule with a partly filled d shell, where ωB97X-D3(BJ) finds that lower. Those states were tested for stability only in that functional, from which the others start. The d⁰ molecules of Cr, Ru and Os were tested too, unless a doubt says otherwise, but are taken as open shells only where all four functionals prefer that by 8 kJ/mol or more, since exact exchange favours it. Other singlet molecules are restricted and untested. r²SCAN has no exact exchange, and usually puts barriers too low. Spin–orbit coupling is left out, but for the levels of free O, OH and halogen atoms, which are from separate first-order PBE0 runs in our DFT code.", "thermal_terms": "Ideal gases at 1 bar, of rigid rotors with unscaled harmonic vibrations, each in one conformer. The entropy of modes under about 100 cm⁻¹ is damped by Grimme's formula. All the methods share these terms.", "rates": "Transition-state theory from the free reactants over each saddle, with Eckart's tunnelling. That is in series with their meeting, as hard spheres 5 Å across, and with the products' parting, by detailed balance with such a meeting (or for a single product, with its falling apart at kT/h). They're forward rates, in the limit of high pressure, with any complex in a steady state. An error of 10 kJ/mol changes one eightfold at 300 °C. The shared entropies' error can be tenfold too, and isn't in the spread."}, "known_errors": ["Against measurements on small molecules, ωB97M-V missed three of our five marks. Its reaction enthalpies are off by 7 kJ/mol on average (8%) in 27 cases with no transition metal, which passed, and by 20 (24%) in 14 with one, which missed. Its 16 rates of abstraction are off threefold on average, which passed. Its 12 other rates are off twentyfold, and their changes between like cases by 106%, which missed. The worst are its only two of transition metals: Ti(NMe2)4 with NH3 is ten million times too slow, for no known reason, and Fe(CO)4 with H2, which changes spin, 20,000 times too fast. Its 20 activation energies are off by 7 kJ/mol (42%), which missed. In that order CCSD(T), which lacks that Ti case, is off by 6%, 16%, elevenfold, eightfold and 21%. Four more cases have no calculated rate. Nearly all the rates are of silanes and germanes, and none is of Mo, W, Ru, Rh or Ir, nor of an exchange between centres, a silylation, an addition to an oxo or a transfer of O.", "In 47 random cases with a rate, most of them small, a separate search from other random starts gave one over ten times higher in 1 (2%), by 300,000 times, and over ten times lower in 2.", "DFT refines only the potential's lowest saddle for a stage, unless that fails. ", "No site's model was checked against a measurement on a surface. So a small difference between two sites may be chance."], "molecules": {"MoO2Br2": {"spin": "singlet", "reacting_bonds": ["Mo–Br 2.38 Å, order 1.03"], "charges_e": ["Mo +0.83"], "dipole_D": 1.25, "symmetry_number": 2}, "Si(OH)(CH3)(OSiH3)2": {"spin": "singlet", "reacting_bonds": ["H–O 0.96 Å, order 0.93"], "dipole_D": 0.54, "symmetry_number": 1}, "MoO2(OSi(CH3)(OSiH3)2)Br": {"spin": "singlet", "reacting_bonds": ["Mo–O 1.85 Å, order 0.92"], "charges_e": ["Mo +0.92"], "dipole_D": 2.99, "symmetry_number": 1}, "HBr": {"spin": "singlet", "reacting_bonds": ["H–Br 1.42 Å, order 0.99"], "dipole_D": 0.95, "symmetry_number": 1}}, "reaction_enthalpy_at_298_K_kJ_mol": {"ωB97M-V": -6.1, "PW6B95-D3(BJ)": -6.7, "PBE0-D3(BJ)": 0.3, "r²SCAN-D4": -1.2, "range": "7.0 kJ/mol, of values near zero", "signs": "too near zero to tell"}, "of_which_zero_point_kJ_mol": -8.0, "reaction_entropy_at_298_K_J_mol_K": -55.8, "ωB97M-V_reaction_free_energy_at_1_bar_kJ_mol": {"100 °C": 15.0, "200 °C": 20.9, "300 °C": 26.7, "400 °C": 32.5}, "paths": [{"whole_spin": "singlet", "tries": 224, "path": "The lowest found. A lower one may exist.", "stages": [{"saddle_between": "the reactants' complex and the products' complex, by descents on the potential, whose saddle is like this one", "imaginary_mode_cm-1": "626i", "enthalpy_over_the_free_reactants_at_298_K_kJ_mol": {"ωB97M-V": 23.5, "PW6B95-D3(BJ)": 19.1, "PBE0-D3(BJ)": 18.8, "r²SCAN-D4": 16.7, "range": "6.8 kJ/mol, 35% of their mean size", "signs": "agree"}, "of_which_zero_point_kJ_mol": -7.4, "entropy_at_298_K_J_mol_K": -219.0, "parting": ["Mo–Br 2.91 Å, order 0.45", "H–O 1.39 Å, order 0.21"], "forming": ["Mo–O 1.98 Å, order 0.63", "H–Br 1.56 Å, order 0.70"], "charge_on_the_first_reactants_atoms_e": 0.03, "structure_Å": "Mo 0.00 0.00 0.00; Br 2.62 0.69 1.06; Br 1.22 -1.79 -1.09; O -1.33 0.15 -1.00; O -0.57 -0.67 1.40; C -0.05 4.76 0.43; H -0.23 4.79 1.51; H -0.57 5.62 -0.03; H 1.03 4.89 0.25; Si -0.65 3.19 -0.30; O 0.21 1.93 0.38; H 1.51 1.76 0.85; O -2.22 2.95 0.02; Si -3.59 2.27 -0.59; H -3.42 2.00 -2.04; H -4.69 3.25 -0.40; H -3.90 1.03 0.15; O -0.38 3.12 -1.90; Si 0.30 2.03 -2.93; H 1.08 1.04 -2.12; H 1.26 2.74 -3.81; H -0.72 1.32 -3.72"}], "lowest_complexes_found": [{"what": "the reactants' complex", "enthalpy_over_the_free_reactants_at_298_K_kJ_mol": {"ωB97M-V": -48.7, "PW6B95-D3(BJ)": -53.3, "PBE0-D3(BJ)": -44.9, "r²SCAN-D4": -40.7, "range": "12.6 kJ/mol, 27% of their mean size", "signs": "agree"}, "entropy_at_298_K_J_mol_K": -207.1, "parting": ["Mo–Br 2.44 Å, order 0.95", "H–O 0.97 Å, order 0.90"], "forming": ["Mo–O 2.41 Å, order 0.22", "H–Br 2.64 Å, order 0.02"], "charge_on_the_first_reactants_atoms_e": -0.04}]}], "rates": {"°C": [100, 200, 300, 400], "log10_rate_constant_cm3_per_molecule_and_s": {"ωB97M-V": [-21.1, -20.3, -19.7, -19.3], "PW6B95-D3(BJ)": [-20.5, -19.8, -19.3, -19.0], "PBE0-D3(BJ)": [-20.4, -19.8, -19.3, -18.9], "r²SCAN-D4": [-20.1, -19.5, -19.1, -18.8], "range": [1.0, 0.8, 0.6, 0.5]}, "ωB97M-V_log10_chance_per_collision": [-11.4, -10.7, -10.2, -9.8], "ωB97M-V_limited_at_300_°C_by": "a saddle", "ωB97M-V_tunnelling_factor_at_the_highest_saddle": [1.3, 1.2, 1.1, 1.1]}, "run_times": ["search over shapes, conformers and spins, with the learned potential OrbMol-v2, 4 runs (2 to 20 atoms): 14 to 109 s each on 4 vCPUs (AMD EPYC, Intel Xeon).", "ωB97X-D3(BJ) relaxations and vibrations, and single points in four functionals, in PySCF, 2 runs (5 to 17 atoms): 280 to 1,464 s each on 8 vCPUs (AMD EPYC).", "ωB97X-D3(BJ) relaxations and vibrations, and single points in four functionals, in PySCF (20 atoms): 3,614 s on 16 vCPUs (AMD EPYC).", "ωB97X-D3(BJ) relaxations and vibrations, and single points in four functionals, in PySCF (2 atoms): 10 s on 4 vCPUs (AMD EPYC).", "search for a reaction's path, with the learned potential OrbMol-v2, 2 runs (22 atoms): 476 to 741 s each on 16 vCPUs (AMD EPYC).", "ωB97X-D3(BJ) saddle search and vibrations, and single points in four functionals, in PySCF (22 atoms): 2,820 s on 32 vCPUs (AMD EPYC).", "ωB97X-D3(BJ) relaxation of a complex, its vibrations, and single points in four functionals, in PySCF (22 atoms): 3,219 s on 32 vCPUs (AMD EPYC)."]}